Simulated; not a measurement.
{"reaction": "Al(CH3CH(CH3)O)(CH3)2 + CH3OH → Al(CH3O)(CH3)2 + CH3CH(CH3)OH", "what": "Protolysis in the gas: the CH3O of CH3OH takes the place of CH3CH(CH3)O on Al, and that leaves with its H.", "abbreviations": {"CH3CH(CH3)O": "isopropoxide"}, "about": "One reaction of two uncharged molecules in the gas. The first is a precursor for atomic layer or chemical vapour deposition, a fragment of one or the product of its earlier exchanges, and the other a co-reactant, etchant, by-product or radical that it may meet. Such reactions run where doses overlap, and are only analogues of those on a surface. The reaction was listed by rule, so the same pair may react faster in another way, and its molecules may never have been made. Each is taken as a monomer, though some, such as BH3 and many of Al's, dimerise. Formulas show which atoms are joined, and no multiple bonds.", "method": {"program": "PySCF 2.15.1, in Gaussian basis sets with density fitting. Elements beyond Kr have scalar-relativistic core potentials, and lighter ones no relativity.", "search": "The learned potential OrbMol-v2 searched each molecule's shapes, conformers and spins. It sought the path from random guesses with the bonds half made, and by drawing the free molecules together, and followed each saddle down on both sides. Isomers of one complex are taken to interconvert freely.", "structures": "The lowest few forms of each molecule and the lowest path's saddles were relaxed in ωB97X-D3(BJ), in def2-TZVP with def2-SVP on C and H. So were that path's intermediates, and the reactants' complex and the deepest one where the potential binds them by over 34 kJ/mol, in one whole spin. That functional also gave the harmonic vibrations (by finite differences), the dipoles, the Mayer bond orders and the Hirshfeld charges, whose free atoms are spherical, spin-restricted Hartree–Fock ones.", "energies": "Single points on those structures in def2-TZVPD, with no counterpoise correction. ωB97M-V is the main method, and each molecule has the spin that is lowest in it. Open shells are unrestricted, and so is a singlet saddle, pair's complex or molecule with a partly filled d shell, where ωB97X-D3(BJ) finds that lower. Those states were tested for stability only in that functional, from which the others start. The d⁰ molecules of Cr, Ru and Os were tested too, unless a doubt says otherwise, but are taken as open shells only where all four functionals prefer that by 8 kJ/mol or more, since exact exchange favours it. Other singlet molecules are restricted and untested. r²SCAN has no exact exchange, and usually puts barriers too low. Spin–orbit coupling is left out, but for the levels of free O, OH and halogen atoms, which are from separate first-order PBE0 runs in our DFT code.", "CCSD(T)": "On restricted Hartree–Fock orbitals with a frozen core, in def2-TZVPP, plus MP2's change on going to def2-QZVPP. It isn't extrapolated to a complete basis. Transition metals' outer s and p shells, and the d shells of Ga to Br and In to I, are correlated in these valence bases with no counterpoise correction, which overbinds their saddles and complexes (by up to 26 kJ/mol, or 39%, in a few tests in MP2).", "thermal_terms": "Ideal gases at 1 bar, of rigid rotors with unscaled harmonic vibrations, each in one conformer. The entropy of modes under about 100 cm⁻¹ is damped by Grimme's formula. All the methods share these terms.", "rates": "Transition-state theory from the free reactants over each saddle, with Eckart's tunnelling. That is in series with their meeting, as hard spheres 5 Å across, and with the products' parting, by detailed balance with such a meeting (or for a single product, with its falling apart at kT/h). They're forward rates, in the limit of high pressure, with any complex in a steady state. An error of 10 kJ/mol changes one eightfold at 300 °C. The shared entropies' error can be tenfold too, and isn't in the spread."}, "known_errors": ["Against measurements on small molecules, ωB97M-V missed three of our five marks. Its reaction enthalpies are off by 7 kJ/mol on average (8%) in 27 cases with no transition metal, which passed, and by 20 (24%) in 14 with one, which missed. Its 16 rates of abstraction are off threefold on average, which passed. Its 12 other rates are off twentyfold, and their changes between like cases by 106%, which missed. The worst are its only two of transition metals: Ti(NMe2)4 with NH3 is ten million times too slow, for no known reason, and Fe(CO)4 with H2, which changes spin, 20,000 times too fast. Its 20 activation energies are off by 7 kJ/mol (42%), which missed. In that order CCSD(T), which lacks that Ti case, is off by 6%, 16%, elevenfold, eightfold and 21%. Four more cases have no calculated rate. Nearly all the rates are of silanes and germanes, and none is of Mo, W, Ru, Rh or Ir, nor of an exchange between centres, a silylation, an addition to an oxo or a transfer of O.", "In 47 random cases with a rate, most of them small, a separate search from other random starts gave one over ten times higher in 1 (2%), by 300,000 times, and over ten times lower in 2.", "DFT refines only the potential's lowest saddle for a stage, unless that fails. "], "molecules": {"Al(CH3CH(CH3)O)(CH3)2": {"spin": "singlet", "reacting_bonds": ["Al–O 1.70 Å, order 1.14"], "charges_e": ["Al +0.61"], "dipole_D": 0.99, "symmetry_number": 1}, "CH3OH": {"spin": "singlet", "reacting_bonds": ["H–O 0.96 Å, order 0.98"], "dipole_D": 1.78, "symmetry_number": 1}, "Al(CH3O)(CH3)2": {"spin": "singlet", "reacting_bonds": ["Al–O 1.70 Å, order 1.14"], "charges_e": ["Al +0.62"], "dipole_D": 1.07, "symmetry_number": 1}, "CH3CH(CH3)OH": {"spin": "singlet", "reacting_bonds": ["H–O 0.96 Å, order 0.98"], "dipole_D": 1.7, "symmetry_number": 1}}, "reaction_enthalpy_at_298_K_kJ_mol": {"ωB97M-V": 1.2, "PW6B95-D3(BJ)": 0.9, "PBE0-D3(BJ)": 1.1, "r²SCAN-D4": 0.7, "CCSD(T)": 1.6, "range": "0.9 kJ/mol, of values near zero", "signs": "too near zero to tell"}, "of_which_zero_point_kJ_mol": 0.9, "reaction_entropy_at_298_K_J_mol_K": 4.4, "ωB97M-V_reaction_free_energy_at_1_bar_kJ_mol": {"100 °C": -0.9, "200 °C": -2.0, "300 °C": -3.2, "400 °C": -4.5}, "paths": [{"whole_spin": "singlet", "tries": 176, "path": "The lowest found. A lower one may exist.", "stages": [{"saddle_between": "the reactants' complex and the products' complex, by descents on the potential, whose saddle is like this one", "imaginary_mode_cm-1": "1008i", "enthalpy_over_the_free_reactants_at_298_K_kJ_mol": {"ωB97M-V": -64.0, "PW6B95-D3(BJ)": -61.0, "PBE0-D3(BJ)": -69.8, "r²SCAN-D4": -75.9, "CCSD(T)": -63.9, "range": "14.9 kJ/mol, 22% of their mean size", "signs": "agree"}, "of_which_zero_point_kJ_mol": -2.6, "entropy_at_298_K_J_mol_K": -185.0, "parting": ["Al–O 1.87 Å, order 0.67", "H–O 1.22 Å, order 0.47"], "forming": ["Al–O 1.88 Å, order 0.65", "H–O 1.23 Å, order 0.44"], "charge_on_the_first_reactants_atoms_e": -0.03, "structure_Å": "Al 0.00 0.00 0.00; C 1.62 1.06 -0.29; H 2.02 0.93 -1.31; H 1.41 2.13 -0.17; H 2.43 0.81 0.41; C -1.59 0.17 -1.12; H -1.34 0.06 -2.19; H -2.07 1.16 -1.01; H -2.35 -0.59 -0.89; C 2.08 -2.67 -0.94; H 1.34 -3.32 -1.45; H 3.06 -3.16 -0.98; H 2.15 -1.72 -1.50; C 1.65 -2.42 0.50; H 2.38 -1.74 0.97; C 1.54 -3.70 1.31; H 0.81 -4.38 0.85; H 2.52 -4.21 1.36; H 1.22 -3.48 2.34; O 0.37 -1.77 0.49; C -1.77 0.00 2.36; H -1.76 -0.24 3.43; H -2.12 1.04 2.23; H -2.48 -0.67 1.85; O -0.46 -0.12 1.82; H -0.06 -1.22 1.50"}], "lowest_complexes_found": [{"what": "the products' complex", "enthalpy_over_the_free_reactants_at_298_K_kJ_mol": {"ωB97M-V": -88.1, "PW6B95-D3(BJ)": -86.2, "PBE0-D3(BJ)": -86.2, "r²SCAN-D4": -90.2, "range": "4.0 kJ/mol, 5% of their mean size", "signs": "agree"}, "entropy_at_298_K_J_mol_K": -173.9, "parting": ["Al–O 1.98 Å, order 0.47", "H–O 2.16 Å, order 0.03"], "forming": ["Al–O 1.75 Å, order 0.96", "H–O 0.97 Å, order 0.90"], "charge_on_the_first_reactants_atoms_e": 0.1}, {"what": "the reactants' complex", "enthalpy_over_the_free_reactants_at_298_K_kJ_mol": {"ωB97M-V": -83.6, "PW6B95-D3(BJ)": -80.4, "PBE0-D3(BJ)": -81.2, "r²SCAN-D4": -85.7, "range": "5.3 kJ/mol, 6% of their mean size", "signs": "agree"}, "entropy_at_298_K_J_mol_K": -175.1, "parting": ["Al–O 1.76 Å, order 0.94", "H–O 0.98 Å, order 0.90"], "forming": ["Al–O 1.99 Å, order 0.46", "H–O 2.04 Å, order 0.04"], "charge_on_the_first_reactants_atoms_e": -0.26}]}], "rates": {"°C": [100, 200, 300, 400], "log10_rate_constant_cm3_per_molecule_and_s": {"ωB97M-V": [-9.6, -9.6, -10.0, -10.6], "PW6B95-D3(BJ)": [-9.6, -9.7, -10.2, -10.9], "PBE0-D3(BJ)": [-9.6, -9.6, -9.7, -10.2], "r²SCAN-D4": [-9.6, -9.5, -9.5, -9.9], "CCSD(T)": [-9.7, -9.6, -10.0, -10.7], "range": [0.1, 0.2, 0.7, 1.0]}, "ωB97M-V_log10_chance_per_collision": [-0.3, -0.3, -0.8, -1.4], "ωB97M-V_limited_at_300_°C_by": "a saddle", "ωB97M-V_tunnelling_factor_at_the_highest_saddle": [1.0, 1.0, 1.0, 1.0]}, "doubts": ["Some of these results are doubtful; see the notes after them."], "notes_on_the_results": {"doubts": ["Its highest saddle lies below the free reactants in electronic energy, where transition-state theory overstates the rate. No barrier was sought on the way into the complex before it."]}, "run_times": ["search over shapes, conformers and spins, with the learned potential OrbMol-v2, 4 runs (6 to 20 atoms): 12 to 70 s each on 4 vCPUs (AMD EPYC).", "ωB97X-D3(BJ) relaxations and vibrations, and single points in four functionals, in PySCF, 2 runs (14 to 20 atoms): 233 to 726 s each on 8 vCPUs (AMD EPYC).", "ωB97X-D3(BJ) relaxations and vibrations, and single points in four functionals, in PySCF, 2 runs (6 to 12 atoms): 31 to 201 s each on 4 vCPUs (AMD EPYC).", "search for a reaction's path, with the learned potential OrbMol-v2, 2 runs (26 atoms): 873 to 1,167 s each on 16 vCPUs (AMD EPYC).", "ωB97X-D3(BJ) saddle search and vibrations, and single points in four functionals, in PySCF (26 atoms): 2,169 s on 8 vCPUs (Intel Xeon).", "ωB97X-D3(BJ) relaxation of a complex, its vibrations, and single points in four functionals, in PySCF, 2 runs (26 atoms): 1,694 to 1,758 s each on 8 vCPUs (AMD EPYC).", "CCSD(T) in a triple-zeta basis, and MP2 in that and a quadruple-zeta one, in PySCF (26 atoms): 8,102 s on 32 vCPUs (Intel Xeon).", "CCSD(T) in a triple-zeta basis, and MP2 in that and a quadruple-zeta one, in PySCF (20 atoms): 2,099 s on 16 vCPUs (Intel Xeon).", "CCSD(T) in a triple-zeta basis, and MP2 in that and a quadruple-zeta one, in PySCF (6 atoms): 21 s on 4 vCPUs (AMD EPYC).", "CCSD(T) in a triple-zeta basis, and MP2 in that and a quadruple-zeta one, in PySCF, 2 runs (12 to 14 atoms): 253 to 922 s each on 8 vCPUs (AMD EPYC, Intel Xeon)."]}